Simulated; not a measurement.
{"formula": "CsGdTe3O8", "space_group": "R-3", "property": "magnetic ground state among collinear orders", "method": {"name": "r²SCAN", "program": "dft", "known_error": "On compounds whose moments are Gd's in our tests, it told rightly whether a magnet has a net moment or is an antiferromagnet in 74 of 88, and gave a net moment to 14 of the 68 antiferromagnets. Its competing phases and elements may have used any of our builds. Put on one zero, their energies agreed within 0.13 meV per atom in nine of ten, but about one magnetic run in fifty ended in another state."}, "notes": ["The moments are spins alone, and a site's is that within a sphere whose radius is about 0.4 of its atom's shortest bond.", "A label such as Gd1 counts that element's sites, in the structure's order.", "The values with spin–orbit coupling rest on a further run, with no atom moved and the spins started along c. All the others leave it out.", "The gap in r²SCAN is typically 20 to 30% too narrow, by our tests."], "caution": "Some of these results are doubtful; see the notes after them.", "structure": {"cell": {"a": 7.354, "c": 29.334}, "sites": [["Cs", "6c", 0, 0, 0.1422], ["Gd", "3a", 0, 0, 0], ["Gd", "3b", 0, 0, 0.5], ["Te", "18f", 0.0013, 0.501, 0.9403], ["O", "6c", 0, 0, 0.2626], ["O", "6c", 0, 0, 0.3845], ["O", "18f", 0.0051, 0.2513, 0.9507], ["O", "18f", 0.0363, 0.5123, 0.1223]], "relaxed_in": "r²SCAN", "starting_structure": "a guess, made by putting other elements into another crystal's structure, and relaxing or resizing it with learned potentials"}, "values": {"magnetic_order": "ferromagnetic", "kind_of_order_is_decided_in_this_method": false, "net_moment_μB_per_formula_unit": 7.0, "magnetisation_T": 0.36, "site_moments_μB": {"Gd1": 6.88, "Gd2": 6.86}, "with_spin_orbit": {"sizes_of_spin_moments_μB": {"Gd": 6.84}, "net_spin_moment_μB_per_formula_unit": 6.97}, "without_it_on_the_same_k_points": {"sizes_of_spin_moments_μB": {"Gd": 6.87}, "net_spin_moment_μB_per_formula_unit": 7.0}}, "ground_state": {"method": "r²SCAN", "program": "dft", "energy_above_hull_meV_per_atom": 0}, "notes_on_the_results": {"notes": ["The lowest orders that were compared lie within 1 meV per magnetic atom of each other, so in this method the crystal would order only below about 10 K, if at all, unless other pairs of spins couple more strongly.", "The magnetic order is undecided, since the lowest states are too close to rank with confidence. One of them has opposed spins and no net moment, and the values are for another.", "This is the lowest state found from seven collinear starts. With the full k-points, and relaxed only where that promised a gain, the best other state, in which the share of pairs that are opposed is all of Gd1–Gd2 at 6.48 Å, none of Gd1–Gd1 at 7.35 Å and none of Gd2–Gd2 at 7.35 Å, lies within 0.1 meV per Gd of it."]}}